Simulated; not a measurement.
{"reaction": "Ti(N(CH3)2)4 + Al(CH3)3 → Ti(N(CH3)2)3(CH3) + Al(N(CH3)2)(CH3)2", "what": "Exchange of ligands in the gas: N(CH3)2 on Ti changes places with CH3 on the Al of Al(CH3)3.", "about": "One reaction of two uncharged molecules in the gas. The first is a precursor for atomic layer or chemical vapour deposition, a fragment of one or the product of its earlier exchanges, and the other a co-reactant, etchant, by-product or radical that it may meet. Such reactions run where doses overlap, and are only analogues of those on a surface. The reaction was listed by rule, so the same pair may react faster in another way, and its molecules may never have been made. Each is taken as a monomer, though some, such as BH3 and many of Al's, dimerise. Formulas show which atoms are joined, and no multiple bonds.", "method": {"program": "PySCF 2.15.1, in Gaussian basis sets with density fitting. Elements beyond Kr have scalar-relativistic core potentials, and lighter ones no relativity.", "search": "The learned potential OrbMol-v2 searched each molecule's shapes, conformers and spins. It sought the path from random guesses with the bonds half made, and by drawing the free molecules together, and followed each saddle down on both sides. Isomers of one complex are taken to interconvert freely.", "structures": "The lowest few forms of each molecule and the lowest path's saddles were relaxed in ωB97X-D3(BJ), in def2-TZVP with def2-SVP on C and H. So were that path's intermediates, and the reactants' complex and the deepest one where the potential binds them by over 34 kJ/mol, in one whole spin. That functional also gave the harmonic vibrations (by finite differences), the dipoles, the Mayer bond orders and the Hirshfeld charges, whose free atoms are spherical, spin-restricted Hartree–Fock ones.", "energies": "Single points on those structures in def2-TZVPD, with no counterpoise correction. ωB97M-V is the main method, and each molecule has the spin that is lowest in it. Open shells are unrestricted, and so is a singlet saddle, pair's complex or molecule with a partly filled d shell, where ωB97X-D3(BJ) finds that lower. Those states were tested for stability only in that functional, from which the others start. The d⁰ molecules of Cr, Ru and Os were tested too, unless a doubt says otherwise, but are taken as open shells only where all four functionals prefer that by 8 kJ/mol or more, since exact exchange favours it. Other singlet molecules are restricted and untested. r²SCAN has no exact exchange, and usually puts barriers too low. Spin–orbit coupling is left out, but for the levels of free O, OH and halogen atoms, which are from separate first-order PBE0 runs in our DFT code.", "thermal_terms": "Ideal gases at 1 bar, of rigid rotors with unscaled harmonic vibrations, each in one conformer. The entropy of modes under about 100 cm⁻¹ is damped by Grimme's formula. All the methods share these terms.", "rates": "Transition-state theory from the free reactants over each saddle, with Eckart's tunnelling. That is in series with their meeting, as hard spheres 5 Å across, and with the products' parting, by detailed balance with such a meeting (or for a single product, with its falling apart at kT/h). They're forward rates, in the limit of high pressure, with any complex in a steady state. An error of 10 kJ/mol changes one eightfold at 300 °C. The shared entropies' error can be tenfold too, and isn't in the spread."}, "known_errors": ["Against measurements on small molecules, ωB97M-V missed three of our five marks. Its reaction enthalpies are off by 7 kJ/mol on average (8%) in 27 cases with no transition metal, which passed, and by 20 (24%) in 14 with one, which missed. Its 16 rates of abstraction are off threefold on average, which passed. Its 12 other rates are off twentyfold, and their changes between like cases by 106%, which missed. The worst are its only two of transition metals: Ti(NMe2)4 with NH3 is ten million times too slow, for no known reason, and Fe(CO)4 with H2, which changes spin, 20,000 times too fast. Its 20 activation energies are off by 7 kJ/mol (42%), which missed. In that order CCSD(T), which lacks that Ti case, is off by 6%, 16%, elevenfold, eightfold and 21%. Four more cases have no calculated rate. Nearly all the rates are of silanes and germanes, and none is of Mo, W, Ru, Rh or Ir, nor of an exchange between centres, a silylation, an addition to an oxo or a transfer of O.", "In 47 random cases with a rate, most of them small, a separate search from other random starts gave one over ten times higher in 1 (2%), by 300,000 times, and over ten times lower in 2.", "DFT refines only the potential's lowest saddle for a stage, unless that fails. "], "molecules": {"Ti(N(CH3)2)4": {"spin": "singlet", "reacting_bonds": ["Ti–N 1.90 Å, order 0.96"], "dipole_D": 0.0, "symmetry_number": 2}, "Al(CH3)3": {"spin": "singlet", "reacting_bonds": ["Al–C 1.96 Å, order 1.05"], "dipole_D": 0.01, "symmetry_number": 6}, "Ti(N(CH3)2)3(CH3)": {"spin": "singlet", "reacting_bonds": ["Ti–C 2.11 Å, order 1.11"], "dipole_D": 1.3, "symmetry_number": 3}, "Al(N(CH3)2)(CH3)2": {"spin": "singlet", "reacting_bonds": ["Al–N 1.78 Å, order 1.14"], "charges_e": ["Al +0.57"], "dipole_D": 0.17, "symmetry_number": 2}}, "reaction_enthalpy_at_298_K_kJ_mol": {"ωB97M-V": 2.3, "PW6B95-D3(BJ)": 3.7, "PBE0-D3(BJ)": 8.8, "r²SCAN-D4": 7.8, "range": "6.5 kJ/mol, of values near zero", "signs": "agree"}, "of_which_zero_point_kJ_mol": 4.1, "reaction_entropy_at_298_K_J_mol_K": -5.8, "ωB97M-V_reaction_free_energy_at_1_bar_kJ_mol": {"100 °C": 3.6, "200 °C": 2.7, "300 °C": 1.7, "400 °C": 0.5}, "paths": [{"whole_spin": "singlet", "tries": 296, "path": "The lowest found. A lower one may exist.", "stages": [{"saddle_between": "the reactants' complex and the products' complex, by descents on the potential, whose saddle is like this one", "imaginary_mode_cm-1": "91i", "enthalpy_over_the_free_reactants_at_298_K_kJ_mol": {"ωB97M-V": -6.4, "PW6B95-D3(BJ)": -9.5, "PBE0-D3(BJ)": 0.4, "r²SCAN-D4": 1.3, "range": "10.8 kJ/mol, of values near zero", "signs": "too near zero to tell"}, "of_which_zero_point_kJ_mol": 10.2, "entropy_at_298_K_J_mol_K": -212.3, "parting": ["Ti–N 3.59 Å, order 0.00", "Al–C 2.47 Å, order 0.22"], "forming": ["Ti–C 2.18 Å, order 0.91", "Al–N 1.82 Å, order 0.95"], "charge_on_the_first_reactants_atoms_e": 0.07, "structure_Å": "Ti 0.00 0.00 0.00; C -1.49 -1.76 -1.59; H -0.66 -1.40 -2.21; H -1.46 -2.87 -1.60; H -2.43 -1.45 -2.08; N -1.39 -1.24 -0.24; C -2.43 -1.70 0.65; H -2.42 -2.80 0.74; H -3.43 -1.41 0.29; H -2.28 -1.28 1.66; C -1.48 1.50 1.83; H -1.29 2.55 2.09; H -2.04 1.49 0.88; H -2.14 1.07 2.60; N -0.25 0.74 1.70; C 0.54 0.69 2.91; H 0.85 1.70 3.23; H -0.03 0.24 3.74; H 1.45 0.09 2.75; C 1.15 3.80 0.68; H 1.45 4.87 0.68; H 1.13 3.47 1.74; H 0.11 3.76 0.31; N 2.02 2.97 -0.12; C 3.39 3.01 0.37; H 3.47 2.62 1.40; H 4.05 2.40 -0.27; H 3.80 4.04 0.38; C 1.82 -2.35 -0.55; H 2.24 -2.94 0.28; H 2.54 -2.40 -1.39; H 0.89 -2.82 -0.86; N 1.59 -0.98 -0.15; C 2.79 -0.32 0.34; H 2.56 0.71 0.63; H 3.57 -0.27 -0.44; H 3.21 -0.85 1.22; Al 1.64 2.63 -1.87; C 2.75 1.29 -2.78; H 2.53 0.27 -2.45; H 2.57 1.33 -3.87; H 3.83 1.46 -2.63; C -0.48 1.40 -1.60; H -1.54 1.11 -1.74; H -0.57 2.48 -1.38; H -0.06 1.27 -2.61; C 0.88 4.10 -2.91; H 0.16 4.72 -2.35; H 1.68 4.79 -3.24; H 0.37 3.76 -3.83"}], "lowest_complexes_found": [{"what": "the products' complex", "enthalpy_over_the_free_reactants_at_298_K_kJ_mol": {"ωB97M-V": -117.4, "PW6B95-D3(BJ)": -114.4, "PBE0-D3(BJ)": -107.8, "r²SCAN-D4": -107.2, "range": "10.2 kJ/mol, 9% of their mean size", "signs": "agree"}, "entropy_at_298_K_J_mol_K": -242.8, "parting": ["Ti–N 2.32 Å, order 0.35", "Al–C 3.90 Å, order 0.00"], "forming": ["Ti–C 2.11 Å, order 1.26", "Al–N 1.91 Å, order 0.64"], "other_bonds_between_the_two": ["Ti–H 2.72 Å, order 0.12", "N–Al 1.94 Å, order 0.55"], "charge_on_the_first_reactants_atoms_e": 0.19}, {"what": "the reactants' complex", "enthalpy_over_the_free_reactants_at_298_K_kJ_mol": {"ωB97M-V": -101.0, "PW6B95-D3(BJ)": -104.2, "PBE0-D3(BJ)": -95.0, "r²SCAN-D4": -95.6, "range": "9.2 kJ/mol, 9% of their mean size", "signs": "agree"}, "entropy_at_298_K_J_mol_K": -222.6, "parting": ["Ti–N 2.07 Å, order 0.60", "Al–C 1.99 Å, order 1.04"], "forming": ["Ti–C 3.68 Å, order 0.06", "Al–N 2.02 Å, order 0.43"], "charge_on_the_first_reactants_atoms_e": 0.35}]}], "rates": {"°C": [100, 200, 300, 400], "log10_rate_constant_cm3_per_molecule_and_s": {"ωB97M-V": [-16.5, -16.3, -16.2, -16.0], "PW6B95-D3(BJ)": [-16.0, -16.0, -15.9, -15.8], "PBE0-D3(BJ)": [-17.4, -17.1, -16.8, -16.6], "r²SCAN-D4": [-17.6, -17.2, -16.9, -16.6], "range": [1.6, 1.2, 1.0, 0.8]}, "ωB97M-V_log10_chance_per_collision": [-7.0, -6.9, -6.8, -6.6], "ωB97M-V_limited_at_300_°C_by": "a saddle", "ωB97M-V_tunnelling_factor_at_the_highest_saddle": [1.0, 1.0, 1.0, 1.0]}, "doubts": ["Some of these results are doubtful; see the notes after them."], "notes_on_the_results": {"doubts": ["Its highest saddle lies below the free reactants in electronic energy, where transition-state theory overstates the rate. No barrier was sought on the way into the complex before it."]}, "run_times": ["search over shapes, conformers and spins, with the learned potential OrbMol-v2, 2 runs (32 to 37 atoms): 112 to 197 s each on 16 vCPUs (AMD EPYC, Intel Xeon).", "ωB97X-D3(BJ) relaxations and vibrations, and single points in four functionals, in PySCF, 2 runs (32 to 37 atoms): 3,421 to 5,897 s each on 16 vCPUs (AMD EPYC, Intel Xeon).", "search over shapes, conformers and spins, with the learned potential OrbMol-v2, 2 runs (13 to 18 atoms): 26 to 38 s each on 4 vCPUs (AMD EPYC).", "ωB97X-D3(BJ) relaxations and vibrations, and single points in four functionals, in PySCF (13 atoms): 320 s on 4 vCPUs (AMD EPYC).", "ωB97X-D3(BJ) relaxations and vibrations, and single points in four functionals, in PySCF (18 atoms): 494 s on 8 vCPUs (Intel Xeon).", "search for a reaction's path, with the learned potential OrbMol-v2 (50 atoms): 6,237 s on 16 vCPUs (AMD EPYC).", "ωB97X-D3(BJ) saddle search and vibrations, and single points in four functionals, in PySCF (50 atoms): 16,159 s on 32 vCPUs (Intel Xeon).", "ωB97X-D3(BJ) relaxation of a complex, its vibrations, and single points in four functionals, in PySCF, 2 runs (50 atoms): 13,141 to 13,698 s each on 32 vCPUs (AMD EPYC).", "search for a reaction's path, with the learned potential OrbMol-v2 (50 atoms): 4,998 s on 32 vCPUs (AMD EPYC)."]}